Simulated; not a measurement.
{"formula": "NdPmAl2O6", "space_group": "Imm2", "property": "effective masses", "method": {"name": "r²SCAN without spin–orbit coupling or phonons, as the bare bands' conductivity masses, averaged over each edge's carriers at 300 K", "program": "Our DFT code and BoltzTraP2 26.3.1", "known_error": "We have no test with 4f electrons in the core, and in our tests against HSE06 with spin–orbit coupling, r²SCAN's mean masses were 8% off for the electrons of 12 semiconductors and 13% off for the holes of nine, which were mostly too light."}, "notes": ["A carrier's mass is the harmonic mean over directions.", "The distance to the next band is the least at one k-point, among the states within 0.1 eV of the edge.", "Real 4f levels, which are left out, can lie within the gap, and then take the place of a band edge.", "Coordinates of k are in the reciprocal axes of the conventional cell.", "The remaining notes are on the crystal's structure and ground state.", "Nd and Pm are calculated as trivalent, with their 4f electrons held in the core, so those moments and levels are left out. Their PAW files are pslibrary's, regenerated with an added f projector that was set by agreement with VASP.", "The gap in r²SCAN is usually too narrow, but the 4f levels that are left out, above all Pr's and Tb's, can really lie inside a wide gap, and make the real one narrower still."], "values": {"electron_mass_mₑ": 0.58, "electron_masses_by_direction_mₑ": {"along a": 0.45, "along b": 0.64, "along c": 0.72}, "electron_density_of_states_mass_mₑ": 0.58, "effective_density_of_conduction_states_at_300_K_per_cm3": 1.1e+19, "conduction_bottom_at": "Γ", "distance_to_the_next_conduction_band_eV": 0.98, "hole_mass_mₑ": 1.8, "hole_masses_by_direction_mₑ": {"along a": 1.7, "along c": 1.7, "along b": 2.0}, "hole_density_of_states_mass_mₑ": 3.9, "effective_density_of_valence_states_at_300_K_per_cm3": 2e+20, "valence_top_at": "zone-boundary point k = (0.5, 0, 0.5)", "distance_to_the_next_valence_band_eV": 0.01}, "structure": {"cell": {"a": 5.285, "b": 7.487, "c": 5.335}, "sites": [["Nd", "2a", 0, 0, 0], ["Pm", "2b", 0, 0.5, 0.0096], ["Al", "4d", 0, 0.2499, 0.504], ["O", "2a", 0, 0, 0.4442], ["O", "2b", 0, 0.5, 0.5673], ["O", "8e", 0.2488, 0.2828, 0.2527]], "relaxed_in": "r²SCAN", "starting_structure": "a guess, made by putting other elements into another crystal's structure, and relaxing or resizing it with learned potentials"}, "ground_state": {"method": "r²SCAN", "program": "our DFT code", "energy_above_hull_meV_per_atom": 1, "magnetic_order_without_4f_moments": "none"}, "run_times": {"this_property": ["Our DFT code, r²SCAN single point with band energies (10 atoms, 108 k-points, bands at 95 k-points): 13 s on 4 vCPUs (Intel Xeon).", "Our DFT code, r²SCAN single point with band energies, 4 runs (10 atoms, 108 k-points): from 7 s (bands at 320 k-points) to 18 s (bands at 263 k-points) on 16 vCPUs (Intel Xeon), summing to 57 s.", "BoltzTraP2, band interpolation and Boltzmann transport (10 atoms, 6 bands, 613 irreducible k-points): 11 s on 4 vCPUs (AMD EPYC).", "Together these used 17 vCPU-minutes."]}}